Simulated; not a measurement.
{"capacitor": "A film of wurtzite AlN (0001), 8 cation planes thick, at the polar bulk's lattice, between Ti-ended TiC(111) electrodes", "model": "It's a periodic stack at 0 K, which starts as one domain with abrupt, coherent interfaces, though the search may move their outermost anions. One slab of the electrode joins the film's top to the next image's bottom, which shorts the capacitor. The cell's area is 8.3 Å², each plane has 1 of the film's cations, and the electrodes are strained onto it. Unless a change is named, the film starts stoichiometric, in whole bilayers. Polarisation is counted from the flat, layered form's, so it points to the metal-polar face.", "method": "Plane-wave PAW DFT in VASP 6.6.1 at 520 eV, with 16 irreducible k-points, Gaussian smearing of 0.15 eV and no spin. For each face the learned potential PET-MAD proposed structures, from a basin-hopping search of the registry and the outermost atoms' places, at one orientation of the electrode. Where it found several low ones, they were ranked by three DFT steps each, in a film of 6 cation planes whose middle was held as in the bulk. The whole stack's atoms and its third cell vector were then relaxed in r²SCAN+rVV10, with PET-MAD proposing the steps. Every other method is a single point on that structure. A barrier is the distance from the Fermi level to the film's band edge, extrapolated to its outermost cations along the straight line of the electrostatic potential at its middle's atoms, whose slope is the field. In a polar (001) fluorite that line is fitted with a tail from each face, which falls to 31% a plane, so its field is the one that the middle would have without the faces' distortions. r²SCAN+rVV10's edges are those of a crystal that repeats the film's middle, on a Γ-centred mesh and without spin–orbit coupling. Each other method's edges are those, moved by its difference from r²SCAN+rVV10 in the bulk. r²SCAN+rVV10, PBEsol, LDA and RPBE, whose gaps are too small, are each self-consistent in the whole stack, as is TASK, whose gap is wider. The values with HSE06's edges keep r²SCAN+rVV10's potential and Fermi level in the stack. Here HSE06 is also self-consistent in the whole stack, electrode included, on a coarser mesh of 6 irreducible k-points. Its difference from r²SCAN+rVV10 on that mesh is added to r²SCAN+rVV10's values on the usual one. A hybrid isn't reliable in metals, so neither HSE06 value is a reference for the other. As a second code, Quantum ESPRESSO 7.5 repeats PBEsol on the same structure and k-points, with PseudoDojo's norm-conserving pseudopotentials at 84 Ry.", "known_errors": "These ideal interfaces miss our marks against measured ones, which are rough, oxidised and full of defects. Our 52 barriers with HSE06's edges are a mean of 0.6 eV (28%) off, counting three that we couldn't calculate as wholly wrong, and their changes between electrodes 0.47 eV (94%), with 71% of signs right. In GaN the Fermi level always came out too near the valence band, by up to 1.2 eV. In our own tests, HSE06 in the whole stack differed from its edges alone by a mean of 0.15 eV, and by up to 0.7 (25%). An electrode twice as thick moved two stacks' barriers by up to 0.07 eV (3%), and Quantum ESPRESSO matched VASP's PBEsol barriers to a mean of 0.01 eV (under 1%). Faces of nearly the same energy can have very different barriers, and the search can miss a lower one. Between HfO₂, Hf₀.₅Zr₀.₅O₂ and ZrO₂ on one electrode, beyond the usual shift between those films, 30% of the barriers differed by over 0.25 eV (14% of their mean), and the worst by 2.5 eV, which can reverse the change on switching. So such a difference may come from the face that was found, and not from the film or electrode.", "numerical_checks": "The relaxation took 4 DFT points, and left a largest force of 0.022 eV/Å. A single point with spin ended with no moment over 0.05 µB. A finer k-mesh moves PBEsol's barriers by up to 0.004 eV (0.1% of its gap), and the voltage across the film from 0.725 to 0.726 V (by 0%).", "the_film's_bulk": {"lattice": "stress-free", "atoms_in_its_cell": 4, "that_cell's_r²SCAN+rVV10_edges_A": [3.101, 3.101, 4.968], "angles_deg": [90.0, 90.0, 120.0], "gaps_eV": {"r²SCAN+rVV10": 4.93, "PBEsol": 4.22, "LDA": 4.32, "RPBE": 4.34, "TASK": 6.01, "HSE06": 5.67}, "the_polar_phase's_r²SCAN+rVV10_polarisation_across_the_film_uC_per_cm2": 135.2, "its_PBEsol_optical_permittivity": 4.7}, "the_electrodes": {"crystal": "rock-salt TiC", "face": "Ti-ended TiC(111)", "r²SCAN+rVV10_bulk_a_b_c_A": [4.319, 4.319, 4.319], "principal_strains_to_fit_the_film_percent": [1.5, 1.5], "atomic_planes": 7, "atoms_in_its_first_plane": {"Ti": 1}}, "outcome_polarised_upwards": "It stays polar, with 101% of the bulk's polarisation across its middle.", "barriers_at_the_bottom_and_top_eV": {"HSE06's edges on r²SCAN+rVV10's line-up": {"for_electrons": [2.14, 2.96], "for_holes": [3.55, 2.73]}, "r²SCAN+rVV10": {"for_electrons": [2.05, 2.87], "for_holes": [2.9, 2.08]}, "PBEsol": {"for_electrons": [1.72, 2.44], "for_holes": [2.52, 1.8]}, "LDA": {"for_electrons": [1.84, 2.53], "for_holes": [2.5, 1.81]}, "RPBE": {"for_electrons": [1.77, 2.53], "for_holes": [2.6, 1.83]}, "TASK": {"for_electrons": [2.68, 3.66], "for_holes": [3.35, 2.38]}, "HSE06 in the whole stack": {"for_electrons": [2.15, 3.06], "for_holes": [3.54, 2.64]}, "PBEsol in Quantum ESPRESSO": {"for_electrons": [1.7, 2.44], "for_holes": [2.53, 1.79]}}, "upward_field_in_the_film_MV_per_cm": {"r²SCAN+rVV10": 4.7, "PBEsol": 4.2, "LDA": 4.0, "RPBE": 4.4, "TASK": 5.6, "HSE06 in the whole stack": 5.2, "PBEsol in Quantum ESPRESSO": 4.2}, "barriers_on_the_coarser_mesh_eV": {"r²SCAN+rVV10": {"for_electrons": [1.98, 2.86], "for_holes": [2.97, 2.09]}, "HSE06": {"for_electrons": [2.08, 3.05], "for_holes": [3.61, 2.64]}}, "run_times": ["search for an interface's structure with the learned potential PET-MAD, 2 runs (15 atoms): 74 to 93 s each on 32 vCPUs (AMD EPYC).", "first relaxation of a capacitor with the learned potential PET-MAD, 4 runs (19 to 23 atoms): 12 to 20 s each on 8 vCPUs (AMD EPYC).", "PBEsol single points of a capacitor, and of a crystal that repeats its film's middle, in Quantum ESPRESSO (23 atoms): 89 s on 32 vCPUs (AMD EPYC)."]}